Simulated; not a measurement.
{"material": "amorphous La₅₈Si₃₇Ti₅ oxynitride with 17% N", "family": "silicate, aluminate and oxynitride glasses", "design": {"Al": 0, "Mg": 0, "Sr": 0, "La": 58, "Y": 0, "Sc": 0, "Ta": 0, "Ti": 5, "nitrogen": 17}, "nominal_atomic_percent": {"La": 22.52, "Si": 14.36, "Ti": 1.94, "O": 50.78, "N": 10.4}, "method": "One small cell of this glass, which a learned potential quenched from the melt. r²SCAN in the DFT code relaxed the atoms without spin, in a cell whose volume the potential had set, and HSE06 was run on the result. A gap lies between a cell's highest filled and lowest empty levels at Γ, so tail and defect states count. The formation energy is from the elements' crystals and O₂ and N₂ molecules, with no correction. The quench is many orders of magnitude faster than any real melt's, and the glass has no hydrogen or pores, so a deposited film may be denser or lighter. This composition may crystallise, unmix or lose nitrogen when it is really melted.", "check_against_measurements": "None of these values has been checked against measurements.", "atoms_in_the_cell": {"La": 19, "N": 9, "O": 41, "Si": 12, "Ti": 1}, "shows_crystalline_order": false, "formation_energy_ev_per_atom": -3.031, "r2scan_gap_ev": 3.221, "hse06_gap_ev": 4.11, "relaxation": {"converged": true, "steps": 13, "energy_change_ev": -0.179, "largest_force_left_ev_per_angstrom": 0.038}, "structure_from_the_learned_potential": {"cubic_cell_side_angstrom": 10.736, "positions_angstrom": {"La": [[8.347, 6.988, 6.081], [1.765, 7.256, 7.702], [7.954, 0.442, 9.271], [10.331, 8.372, 0.343], [1.094, 0.267, 2.675], [6.697, 6.53, 1.327], [8.033, 10.706, 5.681], [0.698, 0.273, 7.73], [6.601, 3.668, 4.478], [2.51, 2.942, 4.636], [10.645, 4.771, 1.958], [2.004, 3.652, 9.261], [5.243, 8.781, 7.574], [4.536, 1.351, 10.151], [2.361, 7.444, 2.689], [9.676, 3.519, 6.832], [6.122, 4.502, 8.132], [4.804, 0.158, 3.319], [7.797, 10.168, 2.029]], "N": [[6.32, 8.725, 5.452], [3.984, 0.825, 5.803], [5.543, 4.069, 1.993], [5.689, 0.345, 8.165], [3.693, 8.228, 9.784], [6.142, 0.997, 1.179], [8.526, 9.201, 7.995], [10.659, 6.105, 6.745], [10.507, 6.44, 3.876]], "O": [[9.199, 8.778, 4.705], [9.4, 10.593, 0.396], [9.237, 1.201, 7.517], [4.404, 7.023, 4.255], [6.785, 0.849, 3.978], [1.089, 8.909, 9.289], [2.83, 5.764, 9.247], [8.286, 2.857, 2.308], [6.166, 2.414, 6.443], [1.317, 0.561, 5.353], [9.307, 6.815, 9.367], [8.774, 7.845, 2.226], [2.186, 6.224, 5.153], [0.105, 2.538, 2.846], [0.569, 4.144, 4.999], [0.864, 6.628, 1.163], [2.517, 9.386, 6.781], [4.16, 2.61, 8.072], [10.708, 4.537, 10.111], [8.441, 4.39, 8.741], [5.822, 8.574, 2.688], [2.865, 9.617, 4.098], [4.317, 4.515, 5.311], [7.551, 4.812, 6.201], [6.883, 6.454, 3.89], [5.435, 5.998, 9.901], [2.731, 4.558, 2.719], [3.848, 6.11, 1.042], [7.516, 8.368, 10.469], [2.58, 0.179, 9.583], [9.419, 0.497, 3.399], [0.325, 8.816, 2.803], [6.565, 2.895, 10.045], [0.999, 2.509, 7.637], [3.028, 1.523, 2.908], [2.104, 9.403, 0.984], [6.969, 7.048, 8.09], [3.445, 3.456, 0.342], [8.556, 5.269, 0.608], [4.098, 6.653, 6.901], [8.85, 2.598, 4.828]], "Si": [[3.902, 4.437, 1.583], [9.855, 7.945, 3.474], [2.723, 10.436, 5.53], [5.928, 7.769, 4.147], [0.526, 5.756, 5.221], [9.334, 2.121, 3.358], [9.244, 5.202, 9.857], [4.966, 1.487, 7.077], [8.041, 7.922, 8.977], [2.477, 9.365, 10.128], [3.944, 6.579, 10.139], [3.825, 6.042, 5.441]], "Ti": [[6.72, 2.789, 1.138]]}}, "structure_relaxed_by_dft": {"cubic_cell_side_angstrom": 10.736, "positions_angstrom": {"La": [[8.359, 6.997, 6.074], [1.757, 7.241, 7.693], [7.976, 0.413, 9.258], [10.347, 8.384, 0.33], [1.083, 0.258, 2.678], [6.708, 6.547, 1.325], [8.016, 0.001, 5.647], [0.644, 0.217, 7.767], [6.613, 3.669, 4.489], [2.519, 2.903, 4.617], [10.705, 4.757, 1.968], [2.041, 3.659, 9.22], [5.175, 8.811, 7.525], [4.566, 1.341, 10.143], [2.37, 7.439, 2.676], [9.689, 3.515, 6.854], [6.122, 4.519, 8.144], [4.828, 0.124, 3.359], [7.809, 10.206, 2.008]], "N": [[6.298, 8.77, 5.413], [3.989, 0.809, 5.79], [5.5, 4.05, 2.014], [5.698, 0.35, 8.154], [3.744, 8.273, 9.793], [6.176, 1.036, 1.16], [8.698, 9.19, 8.068], [10.676, 6.069, 6.745], [10.47, 6.417, 3.886]], "O": [[9.158, 8.767, 4.649], [9.438, 10.596, 0.429], [9.195, 1.207, 7.474], [4.411, 7.009, 4.227], [6.75, 0.953, 4.041], [1.115, 8.879, 9.29], [2.856, 5.801, 9.259], [8.318, 2.828, 2.294], [6.134, 2.464, 6.472], [1.304, 0.565, 5.36], [9.277, 6.772, 9.425], [8.787, 7.831, 2.177], [2.177, 6.274, 5.15], [0.136, 2.507, 2.864], [0.61, 4.139, 4.993], [0.902, 6.619, 1.161], [2.49, 9.399, 6.788], [4.106, 2.598, 8.064], [10.708, 4.513, 10.115], [8.439, 4.344, 8.765], [5.824, 8.535, 2.655], [2.856, 9.612, 4.109], [4.285, 4.51, 5.28], [7.57, 4.806, 6.221], [6.905, 6.448, 3.898], [5.46, 6.048, 9.908], [2.675, 4.582, 2.692], [3.852, 6.12, 1.043], [7.51, 8.412, 10.46], [2.567, 0.176, 9.588], [9.409, 0.505, 3.42], [0.314, 8.802, 2.795], [6.453, 2.974, 10.071], [0.949, 2.446, 7.713], [3.024, 1.493, 2.91], [2.101, 9.401, 0.983], [6.995, 7.097, 8.064], [3.382, 3.444, 0.363], [8.53, 5.181, 0.635], [4.095, 6.64, 6.874], [8.882, 2.646, 4.812]], "Si": [[3.874, 4.434, 1.58], [9.839, 7.926, 3.445], [2.702, 10.434, 5.532], [5.937, 7.759, 4.129], [0.54, 5.744, 5.216], [9.357, 2.128, 3.36], [9.231, 5.156, 9.892], [4.952, 1.494, 7.076], [8.066, 7.925, 8.989], [2.488, 9.363, 10.129], [3.967, 6.622, 10.149], [3.817, 6.041, 5.411]], "Ti": [[6.721, 2.828, 1.136]]}}, "run_times": ["a learned potential's quench at 7 K/ps in LAMMPS, 4 melts to a run, 4 runs (397 to 402 atoms): 2,369 to 2,447 s each on 4 vCPUs (Intel Xeon).", "a learned potential's quench of 6 small cells in LAMMPS (80 atoms): 295 s on 4 vCPUs (AMD EPYC).", "r²SCAN relaxation, 6 runs (80 to 82 atoms): 41 to 102 s each on 16 vCPUs (AMD EPYC, Intel Xeon).", "r²SCAN single point, 6 runs (80 to 82 atoms): 7 to 17 s each on 16 vCPUs (AMD EPYC, Intel Xeon).", "HSE06 single point, 6 runs (80 to 82 atoms): 15 to 29 s each on 16 vCPUs (AMD EPYC, Intel Xeon)."]}